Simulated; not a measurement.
{"formula": "Fr2HBr", "space_group": "R-3m", "property": "relaxed structure and formation energy", "method": {"name": "r²SCAN+rVV10", "program": "dft", "known_error": "On compounds with a large volume per atom in our tests, it missed measured formation enthalpies by 0.06 eV per atom and volumes by 1.7% on average."}, "notes": ["A learned potential took the relaxation's first steps, and DFT finished it. No distortion of lower symmetry was looked for, except any that an order of spins or orbitals brings, so the crystal may be unstable against one.", "The values with spin–orbit coupling rest on a further run, with no atom moved. All the others leave it out.", "The hull is built from a list of measured and predicted phases of these elements, in the same method. Most of those were relaxed by a learned potential and then loosely by DFT, which in a few left the potential's cell as it was.", "The formation energy leaves out zero-point energy, which matters with so much hydrogen.", "Our list of phases has no other structure of this formula, so none was compared.", "Nearly all the compounds of Fr from which the hull is built are copies of like elements' compounds, so a missing competing phase is likelier than usual.", "Francium has no stable isotope, so this crystal is radioactive.", "The gap in r²SCAN+rVV10 is typically 20 to 30% too narrow, by our tests."], "structure": {"cell": {"a": 4.835, "c": 24.338}, "sites": [["Fr", "6c", 0, 0, 0.2625], ["H", "3a", 0, 0, 0], ["Br", "3b", 0, 0, 0.5]], "relaxed_in": "r²SCAN+rVV10", "before_relaxation": {"source": "a guess, made by putting other elements into another crystal's structure, with its cell estimated from like compounds, by learned potentials and a fit to DFT's volumes", "space_group": "R-3m", "cell": {"a": 4.959, "c": 24.35}, "sites": [["Fr", "6c", 0, 0, 0.2609], ["H", "3a", 0, 0, 0], ["Br", "3b", 0, 0, 0.5]]}}, "values": {"formation_energy_eV_per_atom": -1.069, "energy_above_hull_meV_per_atom": 41, "band_gap_eV": 2.98, "gap_is_direct": false, "least_direct_gap_eV": 3.19, "density_g_per_cm3": 5.33, "volume_Å3_per_atom": 41.06, "magnetic_order": "none", "formation_energy_with_spin_orbit_eV_per_atom": -1.071, "band_gap_with_spin_orbit_eV": 2.96, "least_direct_gap_with_spin_orbit_eV": 3.17, "dimensions_of_bonding": 3, "is_polar": false, "nearest_neighbours_Å": {"Fr–H": 3.28, "Fr–Br": 3.64}, "neighbours": {"Fr": "3 H at 3.28 Å and 3 Br at 3.64 Å [FrH₃Br₃ octahedron, angles 83 to 95°]", "H": "6 Fr at 3.28 Å", "Br": "6 Fr at 3.64 Å"}, "lowest_mixture_of_other_formulas": [{"formula": "FrBr", "space_group": "Pm-3m", "share_of_atoms": 0.5, "formation_energy_eV_per_atom": -1.992, "structure_is_by_analogy": true}, {"formula": "FrH", "space_group": "Fm-3m", "share_of_atoms": 0.5, "formation_energy_eV_per_atom": -0.226, "structure_is_by_analogy": true}], "energy_above_that_mixture_meV_per_atom": 41}, "notes_on_the_results": {"notes": ["The formation energy is relative to bcc Fr (a calculated form, as the solid has never been made), H₂ molecules and solid Br₂.", "The relaxed crystal is itself among the listed phases, one built by analogy with a form of Cs₂HBr.", "No moments survive from a start with parallel spins.", "The band gap is indirect, from the zone-boundary point k = (0.5, 0, 0.5) to the zone-boundary point k = (0, 0, 1.5). The least direct gap lies at the zone-boundary point k = (0, 0, 1.5). Here k is in the reciprocal axes of the conventional cell."]}, "run_times": {"relaxation_and_ground_state": ["The learned potential PET-MAD, first guess at the structure, which DFT may not use (4 atoms): 15 s on 4 vCPUs (Intel Xeon).", "r²SCAN+rVV10 single point, 2 runs (4 atoms): 21 s (32 k-points) and 43 s (64 k-points, spin-polarised) on 4 vCPUs (Intel Xeon).", "r²SCAN+rVV10 relaxation, 2 runs (4 atoms): 19 s (256 k-points, 2 steps) and 42 s (64 k-points, 8 steps) on 4 vCPUs (Intel Xeon).", "r²SCAN+rVV10 single point with band energies, 2 runs (4 atoms, 64 k-points): 14 s (bands at 20 k-points) and 29 s (bands at 48 k-points) on 4 vCPUs (Intel Xeon).", "r²SCAN+rVV10+SOC single point with band energies (4 atoms, 32 k-points, bands at 9 k-points): 76 s on 4 vCPUs (Intel Xeon).", "Together these used 17 vCPU-minutes."]}}